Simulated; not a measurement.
{"formula": "Cs5AtBr4", "space_group": "Immm", "property": "Bader charges", "method": {"name": "r²SCAN+rVV10, with Bader's analysis of the density", "program": "our DFT code", "known_error": "In our tests on over 100 crystals, our DFT code's and VASP's mean charges of an element differed by 0.01 e in the median, and by about 0.3 e at most, in perchlorates, where our DFT code's match a calculation with all the electrons."}, "notes": ["A Bader charge is not an oxidation state: in a salt it's usually smaller, and in an alloy it also counts how the atoms share the space.", "Our own script averages the atoms' charges, and gives any maximum of the density on a bond between two like atoms of a non-metal or metalloid to those atoms.", "The values leave out spin–orbit coupling.", "The remaining notes are on the crystal's structure and ground state.", "Nearly all the compounds of At from which the hull is built are copies of like elements' compounds, so a missing competing phase is likelier than usual.", "Spin–orbit coupling, left out unless a result names it, is strong in At. In our r²SCAN tests it raised four astatides' formation energies by 0.2 eV per At atom, lowered KAtF₄'s by as much, and narrowed the astatides' gaps by up to 0.9 eV.", "The gap in r²SCAN+rVV10 is typically 20 to 30% too narrow, by our tests.", "With spin–orbit coupling a gap in r²SCAN+rVV10 is usually too narrow, so it needn't be nearer the real one than the gap without."], "structure": {"cell": {"a": 5.182, "b": 7.381, "c": 25.962}, "sites": [["Cs", "2a", 0, 0, 0], ["Cs", "4i", 0, 0, 0.1972], ["Cs", "4i", 0, 0, 0.3896], ["At", "2d", 0.5, 0, 0.5], ["Br", "4j", 0.5, 0, 0.1002], ["Br", "4j", 0.5, 0, 0.2942]], "relaxed_in": "r²SCAN+rVV10", "starting_structure": "a guess, made by putting other elements into another crystal's structure, with its cell estimated from like compounds, by learned potentials and a fit to DFT's volumes"}, "values": {"mean_charges_e": {"Cs": 0.83, "At": -0.77, "Br": -0.84}, "mean_basin_volumes_Å3": {"Cs": 41.6, "At": 66.1, "Br": 49.7}}, "ground_state": {"method": "r²SCAN+rVV10", "program": "our DFT code", "energy_above_hull_meV_per_atom": 52, "magnetic_order": "none"}, "notes_on_the_results": {"notes": ["The basins leave out 5% of the cell, where the density is under 0.001 electrons per bohr³."]}, "run_times": {"this_property": ["Our DFT code, r²SCAN+rVV10 single point with Bader charges (10 atoms, 80 k-points): 55 s on 4 vCPUs (Intel Xeon)."]}}